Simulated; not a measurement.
{"formula": "AgCd2GaTe4", "space_group": "I-42m", "property": "infrared spectrum", "method": {"name": "r²SCAN+rVV10, from the harmonic vibrations at Γ and the Born charges, with the response to a field in r²SCAN", "program": "dft", "known_error": "In our tests of r²SCAN on 200 measured infrared and Raman lines of 41 crystals, half of the frequencies were within 1.6% and nine in ten within 7%, soft ones worst, but no intensity was compared with a measurement."}, "notes": ["By symmetry, the optical modes are 2A1 + 2B1, seen in Raman spectra alone; 4B2 + 6E, seen in both Raman and infrared spectra; and A2, seen in neither.", "The lines are at their harmonic, transverse frequencies. Stability away from Γ wasn't calculated. Intensities are areas, averaged over directions and for a mole of the formula as it's written. A relative one has the largest as 100, and is null where symmetry forbids the line. Brackets give the direction of the field that is absorbed. Only the main shares of the kinetic energy are given. A line with no motion named may still stretch bonds.", "The values leave out spin–orbit coupling.", "The remaining notes are on the crystal's structure and ground state.", "r²SCAN+rVV10 puts Cu's and Ag's filled d levels too high, so such a compound's gap is typically 0.6 to 1.1 eV too narrow, and can close.", "With spin–orbit coupling a gap in r²SCAN+rVV10 is usually too narrow, so it needn't be nearer the real one than the gap without."], "caution": "Some of these results are doubtful; see the notes after them.", "values": {"infrared_active_lines": 10, "strongest_line_cm-1": 199, "its_intensity_km_per_mol": 306, "total_intensity_km_per_mol": 974, "highest_polar_longitudinal_frequency_cm-1": 210, "lines": [{"frequency_cm-1": 30, "symmetry": "E (⊥ c)", "relative_intensity": 0, "raman_active": true, "kinetic_energy": "Te 40%, Ag 31%, Cd 27%"}, {"frequency_cm-1": 45, "symmetry": "B1", "relative_intensity": null, "raman_active": true, "kinetic_energy": "Cd 67%, Te 33%"}, {"frequency_cm-1": 51, "symmetry": "B2 (∥ c)", "relative_intensity": 0, "raman_active": true, "kinetic_energy": "Ag 54%, Te 29%"}, {"frequency_cm-1": 57, "symmetry": "E (⊥ c)", "relative_intensity": 2, "raman_active": true, "kinetic_energy": "Te 43%, Cd 42%"}, {"frequency_cm-1": 112, "symmetry": "E (⊥ c)", "relative_intensity": 23, "raman_active": true, "kinetic_energy": "Ag 48%, Cd 28%, Te 19%", "motion": "stretches Ag–Te"}, {"frequency_cm-1": 123, "symmetry": "A1", "relative_intensity": null, "raman_active": true, "kinetic_energy": "Te 100%"}, {"frequency_cm-1": 124, "symmetry": "A2", "relative_intensity": null, "raman_active": false, "kinetic_energy": "Te 100%"}, {"frequency_cm-1": 124, "symmetry": "B2 (∥ c)", "relative_intensity": 2, "raman_active": true, "kinetic_energy": "Te 51%, Ag 33%", "motion": "stretches Ag–Te"}, {"frequency_cm-1": 139, "symmetry": "B2 (∥ c)", "relative_intensity": 58, "raman_active": true, "kinetic_energy": "Cd 66%, Te 32%"}, {"frequency_cm-1": 140, "symmetry": "A1", "relative_intensity": null, "raman_active": true, "kinetic_energy": "Te 100%"}, {"frequency_cm-1": 146, "symmetry": "E (⊥ c)", "relative_intensity": 0, "raman_active": true, "kinetic_energy": "Te 55%, Cd 37%"}, {"frequency_cm-1": 149, "symmetry": "E (⊥ c)", "relative_intensity": 84, "raman_active": true, "kinetic_energy": "Te 57%, Cd 42%"}, {"frequency_cm-1": 163, "symmetry": "B1", "relative_intensity": null, "raman_active": true, "kinetic_energy": "Te 67%, Cd 33%"}, {"frequency_cm-1": 196, "symmetry": "B2 (∥ c)", "relative_intensity": 48, "raman_active": true, "kinetic_energy": "Ga 68%, Te 32%", "motion": "stretches Ga–Te"}, {"frequency_cm-1": 199, "symmetry": "E (⊥ c)", "relative_intensity": 100, "raman_active": true, "kinetic_energy": "Ga 70%, Te 30%", "motion": "stretches Ga–Te"}]}, "structure": {"cell": {"a": 6.426, "c": 12.538}, "sites": [["Ag", "2a", 0, 0, 0], ["Cd", "4d", 0, 0.5, 0.25], ["Ga", "2b", 0, 0, 0.5], ["Te", "8i", 0.2396, 0.2396, 0.3823]], "relaxed_in": "r²SCAN+rVV10", "starting_structure": "a guess, made by putting other elements into another crystal's structure, and relaxing or resizing it with learned potentials"}, "ground_state": {"method": "r²SCAN+rVV10", "program": "dft", "energy_above_hull_meV_per_atom": 6, "magnetic_order": "none"}, "notes_on_the_results": {"notes": ["The second strongest line, at 149 cm⁻¹, is 84% as strong as the strongest, so a small error could make them change places.", "The Born charges, as means over directions and each element's atoms, are 1.11 for Ag, 2.24 for Cd, 2.57 for Ga and −2.04 for Te."]}, "run_times": {"this_property": ["r²SCAN+rVV10 finite-difference Γ-point phonons with their ground state (8 atoms, 5×5×5 k-mesh): 3.1 min on 16 vCPUs (AMD EPYC).", "r²SCAN DFPT permittivity and Born charges with their ground state (8 atoms, 5×5×5 k-mesh, 10×10×10 k-mesh for the field's response in a reduced basis): 3.5 min on 16 vCPUs (AMD EPYC).", "Together these used 1.8 vCPU-hours."]}}